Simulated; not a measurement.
{"material": "amorphous La₅₅Si₄₅ oxynitride with 29% N", "family": "silicate, aluminate and oxynitride glasses", "design": {"Al": 0, "Mg": 0, "Sr": 0, "La": 55, "Y": 0, "Sc": 0, "Ta": 0, "Ti": 0, "nitrogen": 29}, "nominal_atomic_percent": {"La": 21.94, "Si": 17.95, "O": 42.67, "N": 17.43}, "method": "One small cell of this glass, which a learned potential quenched from the melt. r²SCAN in the DFT code relaxed the atoms without spin, in a cell whose volume the potential had set, and HSE06 was run on the result. A gap lies between a cell's highest filled and lowest empty levels at Γ, so tail and defect states count. The formation energy is from the elements' crystals and O₂ and N₂ molecules, with no correction. The quench is many orders of magnitude faster than any real melt's, and the glass has no hydrogen or pores, so a deposited film may be denser or lighter. This composition may crystallise, unmix or lose nitrogen when it is really melted.", "check_against_measurements": "None of these values has been checked against measurements.", "atoms_in_the_cell": {"La": 18, "N": 14, "O": 34, "Si": 14}, "shows_crystalline_order": false, "formation_energy_ev_per_atom": -2.789, "r2scan_gap_ev": 3.265, "hse06_gap_ev": 4.179, "relaxation": {"converged": true, "steps": 10, "energy_change_ev": -0.182, "largest_force_left_ev_per_angstrom": 0.048}, "structure_from_the_learned_potential": {"cubic_cell_side_angstrom": 10.605, "positions_angstrom": {"La": [[2.11, 6.012, 5.158], [3.393, 0.467, 7.516], [9.442, 1.419, 1.686], [4.425, 10.043, 0.404], [3.243, 5.324, 8.756], [9.592, 3.99, 9.605], [5.042, 3.619, 5.835], [2.77, 1.063, 3.321], [6.509, 6.762, 0.906], [10.596, 0.404, 8.499], [7.119, 1.502, 8.415], [0.194, 7.726, 0.663], [9.17, 5.186, 6.216], [8.49, 8.036, 7.956], [9.11, 1.717, 5.319], [10.185, 9.003, 4.711], [5.19, 3.099, 0.401], [5.461, 7.59, 5.395]], "N": [[6.999, 10.133, 1.195], [0.48, 1.839, 3.463], [8.012, 7.177, 5.442], [9.672, 7.095, 3.097], [8.16, 7.864, 10.373], [8.101, 5.527, 8.281], [2.217, 7.242, 2.36], [5.501, 3.516, 3.123], [4.072, 5.174, 1.491], [0.495, 3.852, 5.395], [7.835, 5.358, 2.924], [6.861, 8.055, 3.114], [3.361, 1.578, 1.16], [2.924, 4.239, 6.623]], "O": [[9.217, 2.336, 7.669], [4.265, 1.269, 5.312], [2.049, 6.34, 10.522], [0.052, 4.508, 2.894], [7.392, 3.991, 5.166], [0.655, 2.161, 10.578], [8.121, 2.621, 3.149], [6.759, 1.415, 5.959], [0.205, 7.323, 6.38], [0.204, 8.254, 8.802], [8.201, 10.173, 9.16], [3.804, 9.581, 2.604], [3.2, 8.115, 4.752], [0.622, 4.447, 7.97], [6.053, 10.55, 3.812], [5.508, 5.949, 7.218], [9.378, 10.259, 6.507], [7.85, 2.61, 10.462], [1.558, 9.613, 7.082], [2.523, 7.158, 7.476], [9.748, 9.954, 0.542], [4.323, 5.57, 4.331], [2.578, 3.802, 3.515], [2.264, 0.398, 9.612], [1.424, 9.598, 3.454], [4.288, 7.637, 0.459], [6.019, 3.564, 8.011], [9.648, 5.564, 0.792], [5.054, 0.799, 9.21], [5.707, 5.301, 9.782], [8.608, 10.309, 3.44], [3.077, 3.057, 9.623], [1.472, 1.892, 7.154], [5.384, 9.772, 6.35]], "Si": [[2.703, 8.571, 3.253], [9.499, 5.534, 2.404], [0.884, 3.423, 3.794], [7.142, 3.857, 3.526], [4.124, 4.545, 3.04], [2.298, 1.86, 10.455], [8.044, 7.008, 3.751], [1.408, 3.504, 6.844], [1.2, 8.076, 7.498], [6.462, 5.138, 8.316], [8.182, 9.514, 0.097], [5.679, 0.395, 5.315], [3.163, 6.583, 1.12], [7.154, 9.731, 2.863]]}}, "structure_relaxed_by_dft": {"cubic_cell_side_angstrom": 10.605, "positions_angstrom": {"La": [[2.125, 6.03, 5.194], [3.387, 0.383, 7.543], [9.462, 1.46, 1.661], [4.575, 9.994, 0.444], [3.245, 5.292, 8.76], [9.647, 4.039, 9.605], [5.043, 3.569, 5.807], [2.791, 1.054, 3.327], [6.543, 6.632, 0.898], [10.598, 0.445, 8.458], [7.14, 1.55, 8.456], [0.199, 7.737, 0.733], [9.128, 5.225, 6.197], [8.404, 8.104, 7.994], [9.086, 1.738, 5.311], [10.225, 9.03, 4.758], [5.145, 3.057, 0.434], [5.486, 7.608, 5.306]], "N": [[7.034, 10.268, 1.247], [0.505, 1.823, 3.472], [7.973, 7.231, 5.435], [9.723, 7.07, 3.157], [7.98, 7.959, 10.337], [8.1, 5.555, 8.287], [2.233, 7.256, 2.327], [5.481, 3.513, 3.105], [4.039, 5.156, 1.469], [0.488, 3.904, 5.349], [7.845, 5.358, 2.953], [6.903, 8.048, 3.029], [3.381, 1.534, 1.132], [2.933, 4.245, 6.603]], "O": [[9.221, 2.367, 7.641], [4.273, 1.203, 5.362], [2.021, 6.332, 10.502], [0.039, 4.422, 2.765], [7.366, 3.979, 5.147], [0.666, 2.171, 10.571], [8.096, 2.62, 3.119], [6.761, 1.402, 5.982], [0.163, 7.302, 6.41], [0.162, 8.24, 8.844], [8.285, 10.291, 9.248], [3.808, 9.575, 2.593], [3.171, 8.148, 4.74], [0.65, 4.401, 7.951], [6.045, 10.441, 3.896], [5.531, 6.046, 7.22], [9.365, 10.26, 6.541], [7.953, 2.66, 10.46], [1.505, 9.566, 7.069], [2.473, 7.145, 7.526], [9.732, 9.891, 0.682], [4.339, 5.582, 4.31], [2.594, 3.797, 3.518], [2.234, 0.383, 9.59], [1.41, 9.603, 3.406], [4.298, 7.601, 0.422], [6.055, 3.601, 7.915], [9.558, 5.654, 0.803], [5.059, 0.738, 9.183], [5.679, 5.233, 9.75], [8.616, 10.311, 3.508], [3.085, 3.025, 9.613], [1.479, 1.881, 7.064], [5.452, 9.73, 6.427]], "Si": [[2.691, 8.583, 3.23], [9.508, 5.533, 2.42], [0.884, 3.421, 3.764], [7.129, 3.85, 3.51], [4.112, 4.559, 3.023], [2.297, 1.832, 10.445], [8.068, 7.032, 3.75], [1.409, 3.5, 6.786], [1.138, 8.043, 7.538], [6.456, 5.167, 8.287], [8.174, 9.571, 0.149], [5.697, 0.354, 5.383], [3.151, 6.576, 1.083], [7.182, 9.748, 2.887]]}}, "run_times": ["a learned potential's quench at 7 K/ps in LAMMPS, 4 melts to a run, 4 runs (401 atoms): 4,425 to 4,826 s each on 4 vCPUs (AMD EPYC).", "a learned potential's quench of 6 small cells in LAMMPS (80 atoms): 253 s on 4 vCPUs (AMD EPYC).", "r²SCAN relaxation, 6 runs (78 to 83 atoms): 36 to 195 s each on 16 vCPUs (AMD EPYC, Intel Xeon).", "r²SCAN single point, 6 runs (78 to 83 atoms): 7 to 13 s each on 16 vCPUs (AMD EPYC, Intel Xeon).", "HSE06 single point, 6 runs (78 to 83 atoms): 19 to 42 s each on 16 vCPUs (AMD EPYC, Intel Xeon)."]}